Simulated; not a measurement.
{"material": "P-42₁m BaTe₃(100) on Fm-3m SrF₂(110)", "family": "junctions of semiconductors and insulators", "design": {"substrate": "SrF2", "film": "BaTe3", "fit": 1}, "method": "One abrupt interface between two stoichiometric slabs in vacuum, at 0 K, with the film strained to the substrate. Indices are on the axes of each space group's standard setting. Each crystal was relaxed beforehand in r²SCAN+rVV10 in VASP. The learned potential PET-MAD ranked its faces and endings, and with D3 chose the arrangement, and but for magnetic metals and some other magnets set the film's thinning and inner displacements and each slab's far face, which DFT holds as they are. r²SCAN+rVV10 in our DFT code (PAW, 480 eV, dipole correction) relaxed up to 6 Å on each side of the interface, and the same atoms of each slab alone, for up to three pairs of endings. The values are those of the pair with the highest work of separation less the cost of its two cuts, which is the potential's less what the bare slabs gain in DFT. Band edges are those of the unstrained bulk crystals in HSE06, plus any spin–orbit shift from r²SCAN in VASP, lined up by the atoms' potentials in each slab's middle, and followed to the interface along any field there.", "check_against_measurements": {"summary": "The valence offsets were compared with published measurements on 103 pairs, whatever face was measured, and the conduction offsets on 40, many of them derived from measured gaps. They were 0.91 and 0.93 eV off (root mean square). Half of the valence offsets were within 0.38 eV, but 19 missed by over 1 eV, and the worst by 3.9 eV. Sorted afterwards, those with a face that is said to be made neutral by a partly filled plane, or with a warning of a field, did no better than predicting no change, and those with a gap of over 6 eV were about 1.2 eV off. The work and the dipole are unchecked. About a fifth of the library was added after this comparison: most of its magnets, ordered alloys and semimetals, every crystal of over 24 atoms, and those with Pr, Nd or a noble gas.", "properties": {"valence offset": {"bar": "missed, with a mean error in a change of 0.92 eV, against a bar of 0.35 and 1.76 for predicting no change", "least_change_taken_as_resolved": "0.95 eV"}, "conduction offset": {"bar": "missed, with a mean error in a change of 0.70 eV, against a bar of 0.35 and 1.42 for predicting no change", "least_change_taken_as_resolved": "0.95 eV"}}}, "known_limit": "Our DFT code often warns that a k-mesh, which is shifted off Γ, lacks the crystal's symmetry. For 107 bulk crystals with that warning, the HSE06 gaps were within 0.1 eV of VASP's. Its effect on the slabs is untested.", "warnings": ["Nothing tests how far the two crystals would react in time, or whether this interface could be grown. Other faces, endings or oxygen contents can give very different values."], "substrate": {"formula": "SrF2", "space_group": "Fm-3m", "lattice_lengths_A": [5.774, 5.774, 5.774], "face": "(110)", "cells_in_the_ending": 1, "outer_planes_before_relaxing": "SrF₂, SrF₂ at 2.0 Å", "on_the_relaxed_bare_face": "each element's outermost atom lies at a depth of 0.0 Å for F and 0.1 Å for Sr", "hse06_gap_eV": 9.07, "r2scan_rvv10_gap_without_spin_orbit_coupling_eV": 7.5, "spin_orbit_coupling_included": true, "bare_ionisation_energy_eV": 8.59, "bare_electron_affinity_eV": -0.49}, "film": {"formula": "BaTe3", "space_group": "P-42_1m", "lattice_lengths_A": [7.971, 7.971, 4.426], "face": "(100)", "cells_in_the_ending": 1, "outer_planes_before_relaxing": "Te, BaTe at 1.6 Å", "on_the_relaxed_bare_face": "each element's outermost atom lies at a depth of 0.0 Å for Te and 2.0 Å for Ba", "note": "The lattice lengths are the unstrained crystal's, and the bare levels the strained film's.", "hse06_gap_eV": 1.38, "r2scan_rvv10_gap_without_spin_orbit_coupling_eV": 1.07, "spin_orbit_coupling_included": true, "bare_ionisation_energy_eV": 5.63, "bare_electron_affinity_eV": 4.25}, "fit": "4 cells of BaTe₃(100) on 6 of SrF₂(110), with [010] along [1-10], in 141.4 Å² and 258 atoms; the film is strained by +2.4% and −2.2% in the plane and −0.8% along its normal", "values": {"valence_offset_eV": 2.96, "conduction_offset_eV": -4.73, "work_of_separation_J_per_m2": 0.17, "shortest_distance_across_A": 3.35, "interface_dipole_eV": 0.01, "alignment": "straddling (type I), with the lower conduction edge in BaTe₃ and the higher valence edge in BaTe₃"}, "standard_errors": {}, "definitions": {"valence_offset_eV": "The film's valence edge less the substrate's.", "conduction_offset_eV": "The film's conduction edge less the substrate's.", "work_of_separation_J_per_m2": "The energy to part the interface into two relaxed slabs, with the film still strained.", "shortest_distance_across_A": "The shortest distance between an atom of the substrate and one of the film.", "interface_dipole_eV": "How far joining raises the film's levels against the substrate's, from where a common vacuum level puts them."}, "search": ["the learned potential PET-MAD, with D3's dispersion, relaxed 32 placings, and has a work of separation of 0.21 J/m² for this one", "SrF₂ ends, before relaxing and in one cell of its face, in SrF₂, SrF₂ at 2.0 Å", "BaTe₃ ends, before relaxing and in one cell of its face, in Te, BaTe at 1.6 Å"], "other_endings": [], "bonding": "shortest distance across 3.35 Å (Te–Sr, the film's atom first); contacts within 1.17 times their covalent radii and 0.7 Å of both atoms' shortest: Te–Sr 2.8 per nm² at 3.35–3.82 Å", "structure": {"cell_A": [[8.165, 0.0, 0.0], [0.0, 17.322, 0.0], [0.0, 0.0, 56.0]], "symbols": "Sr F F Sr F F Sr F F Sr F F Sr F F Sr F F Sr F F Sr F F Sr F F Sr F F Sr F F Sr F F Sr F F Sr F F Sr F F Sr F F Sr F F Sr F F Sr F F Sr F F Sr F F Sr F F Sr F F Sr F F Sr F F Sr F F Sr F F Sr F F Sr F F Sr F F Sr F F Sr F F Sr F F Sr F F Sr F F Sr F F Sr F F Sr F F Sr F F Sr F F Sr F F Sr F F Sr F F Sr F F Sr F F Sr F F Sr F F Sr F F Sr F F Sr F F Sr F F Sr F F Sr F F Sr F F Te Ba Te Te Te Ba Te Te Te Ba Te Te Te Ba Te Te Te Ba Te Te Te Ba Te Te Te Ba Te Te Te Ba Te Te Te Ba Te Te Te Ba Te Te Te Ba Te Te Te Ba Te Te Te Ba Te Te Te Ba Te Te Te Ba Te Te Te Ba Te Te Te Ba Te Te Te Ba Te Te Te Ba Te Te Te Ba Te Te Te Ba Te Te Te Ba Te Te Te Ba Te Te Te Ba Te Te", "substrate_atoms": 162, "positions_from_the_learned_potential_A": [[8.17, 17.32, 6.98], [2.04, 1.35, 6.85], [2.04, 4.42, 6.84], [2.04, 2.89, 8.8], [0.0, 4.33, 8.89], [0.0, 1.45, 8.89], [8.16, 0.0, 10.93], [2.04, 1.45, 10.89], [2.04, 4.33, 10.89], [2.04, 2.89, 12.95], [0.0, 4.33, 12.95], [0.0, 1.44, 12.95], [0.0, 0.0, 14.99], [2.04, 1.44, 14.99], [2.04, 4.33, 14.99], [2.04, 2.89, 17.03], [0.0, 4.33, 17.03], [0.0, 1.44, 17.03], [8.16, 17.32, 19.06], [2.04, 1.44, 19.08], [2.04, 4.33, 19.08], [2.04, 2.88, 21.18], [8.15, 4.32, 21.09], [8.16, 1.45, 21.08], [0.0, 0.0, 23.0], [2.0, 1.37, 23.12], [2.02, 4.39, 23.12], [8.17, 5.77, 6.98], [2.04, 7.13, 6.85], [2.04, 10.19, 6.84], [2.04, 8.66, 8.8], [0.0, 10.1, 8.89], [0.0, 7.22, 8.89], [8.16, 5.77, 10.93], [2.04, 7.22, 10.89], [2.04, 10.1, 10.89], [2.04, 8.66, 12.95], [0.0, 10.1, 12.95], [0.0, 7.22, 12.95], [0.0, 5.77, 14.99], [2.04, 7.22, 14.99], [2.04, 10.1, 14.99], [2.04, 8.66, 17.03], [0.0, 10.1, 17.03], [0.0, 7.22, 17.03], [8.16, 5.77, 19.06], [2.04, 7.21, 19.07], [2.04, 10.1, 19.07], [2.04, 8.65, 21.17], [0.0, 10.1, 21.08], [8.15, 7.21, 21.08], [0.0, 5.76, 23.0], [2.01, 7.12, 23.07], [2.04, 10.17, 23.09], [8.17, 11.55, 6.98], [2.04, 12.9, 6.85], [2.04, 15.97, 6.84], [2.04, 14.43, 8.8], [0.0, 15.87, 8.89], [0.0, 12.99, 8.89], [8.16, 11.55, 10.93], [2.04, 12.99, 10.89], [2.04, 15.87, 10.89], [2.04, 14.43, 12.95], [0.0, 15.88, 12.95], [0.0, 12.99, 12.95], [0.0, 11.55, 14.99], [2.04, 12.99, 14.99], [2.04, 15.88, 14.99], [2.04, 14.43, 17.03], [0.0, 15.88, 17.03], [0.0, 12.99, 17.03], [8.16, 11.55, 19.06], [2.04, 13.0, 19.08], [2.04, 15.88, 19.08], [2.05, 14.45, 21.18], [8.15, 15.88, 21.08], [8.16, 13.0, 21.09], [0.03, 11.55, 22.99], [2.04, 12.92, 23.1], [2.01, 15.97, 23.1], [4.08, 17.32, 6.98], [6.13, 1.35, 6.85], [6.13, 4.42, 6.84], [6.12, 2.89, 8.8], [4.08, 4.33, 8.89], [4.08, 1.45, 8.89], [4.08, 0.0, 10.93], [6.12, 1.45, 10.89], [6.12, 4.33, 10.89], [6.12, 2.89, 12.95], [4.08, 4.33, 12.95], [4.08, 1.44, 12.95], [4.08, 0.0, 14.99], [6.12, 1.44, 14.99], [6.12, 4.33, 14.99], [6.12, 2.89, 17.03], [4.08, 4.33, 17.03], [4.08, 1.44, 17.03], [4.09, 17.32, 19.08], [6.12, 1.45, 19.08], [6.12, 4.32, 19.08], [6.11, 2.88, 21.2], [4.09, 4.31, 21.09], [4.08, 1.44, 21.12], [4.05, 0.02, 23.09], [6.14, 1.36, 23.15], [6.13, 4.39, 23.2], [4.08, 5.77, 6.98], [6.13, 7.13, 6.85], [6.13, 10.19, 6.84], [6.12, 8.66, 8.8], [4.08, 10.1, 8.89], [4.08, 7.22, 8.89], [4.08, 5.77, 10.93], [6.12, 7.22, 10.89], [6.12, 10.1, 10.89], [6.12, 8.66, 12.95], [4.08, 10.1, 12.95], [4.08, 7.22, 12.95], [4.08, 5.77, 14.99], [6.12, 7.22, 14.99], [6.12, 10.1, 14.99], [6.12, 8.66, 17.03], [4.08, 10.1, 17.03], [4.08, 7.22, 17.03], [4.08, 5.77, 19.06], [6.12, 7.22, 19.07], [6.13, 10.1, 19.08], [6.12, 8.66, 21.19], [4.09, 10.09, 21.07], [4.09, 7.21, 21.09], [4.06, 5.75, 23.02], [6.14, 7.12, 23.14], [6.16, 10.18, 23.13], [4.08, 11.55, 6.98], [6.13, 12.9, 6.85], [6.13, 15.97, 6.84], [6.12, 14.43, 8.8], [4.08, 15.87, 8.89], [4.08, 12.99, 8.89], [4.08, 11.55, 10.93], [6.12, 12.99, 10.89], [6.12, 15.87, 10.89], [6.12, 14.43, 12.95], [4.08, 15.88, 12.95], [4.08, 12.99, 12.95], [4.08, 11.55, 14.99], [6.12, 12.99, 14.99], [6.12, 15.88, 14.99], [6.12, 14.43, 17.03], [4.08, 15.88, 17.03], [4.08, 12.99, 17.03], [4.09, 11.55, 19.06], [6.13, 13.0, 19.08], [6.12, 15.88, 19.08], [6.12, 14.44, 21.21], [4.09, 15.89, 21.13], [4.09, 13.01, 21.08], [4.08, 11.55, 23.0], [6.15, 12.91, 23.17], [6.13, 15.97, 23.19], [0.14, 6.76, 49.16], [2.19, 4.63, 47.16], [6.65, 8.55, 47.73], [4.88, 6.81, 46.15], [0.53, 6.81, 45.04], [6.27, 4.61, 43.51], [2.19, 5.09, 43.53], [3.81, 6.79, 41.95], [7.92, 6.76, 41.12], [2.18, 4.63, 39.55], [6.27, 8.48, 39.57], [4.65, 6.78, 38.0], [0.53, 6.81, 37.17], [6.27, 4.61, 35.6], [2.19, 5.09, 35.62], [3.81, 6.79, 34.04], [7.92, 6.76, 33.22], [2.18, 4.63, 31.64], [6.27, 8.48, 31.66], [4.62, 6.75, 30.15], [0.74, 6.71, 29.06], [6.24, 4.57, 27.98], [2.51, 5.01, 27.46], [4.2, 6.86, 26.19], [0.14, 11.09, 49.16], [2.19, 8.97, 47.16], [6.65, 12.88, 47.73], [4.88, 11.14, 46.15], [0.53, 11.14, 45.04], [6.27, 8.94, 43.51], [2.19, 9.42, 43.53], [3.81, 11.12, 41.95], [7.92, 11.09, 41.12], [2.18, 8.96, 39.55], [6.27, 12.81, 39.57], [4.65, 11.11, 38.0], [0.53, 11.14, 37.17], [6.27, 8.94, 35.6], [2.19, 9.42, 35.62], [3.81, 11.12, 34.04], [7.92, 11.09, 33.22], [2.18, 8.96, 31.64], [6.27, 12.81, 31.66], [4.62, 11.08, 30.16], [0.73, 11.08, 29.12], [6.31, 8.93, 28.03], [2.44, 9.34, 27.57], [4.17, 11.15, 26.29], [0.14, 15.42, 49.16], [2.19, 13.3, 47.16], [6.65, 17.21, 47.73], [4.88, 15.47, 46.15], [0.53, 15.47, 45.04], [6.27, 13.27, 43.51], [2.19, 13.75, 43.53], [3.81, 15.45, 41.95], [7.92, 15.42, 41.12], [2.18, 13.29, 39.55], [6.27, 17.14, 39.57], [4.65, 15.44, 38.0], [0.53, 15.47, 37.17], [6.27, 13.27, 35.6], [2.19, 13.75, 35.62], [3.81, 15.45, 34.04], [7.92, 15.42, 33.22], [2.18, 13.29, 31.64], [6.27, 17.14, 31.66], [4.61, 15.42, 30.14], [0.75, 15.48, 29.05], [6.32, 13.27, 28.04], [2.52, 13.74, 27.53], [4.32, 15.32, 26.04], [0.14, 2.43, 49.16], [2.19, 0.3, 47.16], [6.65, 4.22, 47.73], [4.88, 2.48, 46.15], [0.53, 2.48, 45.04], [6.27, 0.28, 43.51], [2.19, 0.76, 43.53], [3.81, 2.46, 41.95], [7.92, 2.43, 41.12], [2.18, 0.3, 39.55], [6.27, 4.15, 39.57], [4.65, 2.45, 38.0], [0.53, 2.48, 37.17], [6.27, 0.28, 35.6], [2.19, 0.76, 35.62], [3.81, 2.46, 34.04], [7.92, 2.43, 33.22], [2.18, 0.3, 31.64], [6.27, 4.15, 31.66], [4.61, 2.42, 30.14], [0.77, 2.42, 28.98], [6.21, 0.26, 27.98], [2.55, 0.73, 27.4], [4.24, 2.47, 25.96]], "relaxed_positions_A": [[8.17, 17.32, 6.98], [2.04, 1.35, 6.85], [2.04, 4.42, 6.84], [2.04, 2.89, 8.8], [0.0, 4.33, 8.89], [0.0, 1.45, 8.89], [8.16, 0.0, 10.93], [2.04, 1.45, 10.89], [2.04, 4.33, 10.89], [2.04, 2.89, 12.95], [0.0, 4.33, 12.95], [0.0, 1.44, 12.95], [0.0, 0.0, 14.99], [2.04, 1.44, 14.99], [2.04, 4.33, 14.99], [2.04, 2.89, 17.03], [0.0, 4.33, 17.03], [0.0, 1.44, 17.03], [8.16, 17.32, 19.05], [2.04, 1.44, 19.08], [2.04, 4.33, 19.08], [2.03, 2.88, 21.17], [8.14, 4.32, 21.08], [8.15, 1.45, 21.07], [0.0, 0.0, 22.98], [2.0, 1.37, 23.11], [2.02, 4.4, 23.11], [8.17, 5.77, 6.98], [2.04, 7.13, 6.85], [2.04, 10.19, 6.84], [2.04, 8.66, 8.8], [0.0, 10.1, 8.89], [0.0, 7.22, 8.89], [8.16, 5.77, 10.93], [2.04, 7.22, 10.89], [2.04, 10.1, 10.89], [2.04, 8.66, 12.95], [0.0, 10.1, 12.95], [0.0, 7.22, 12.95], [0.0, 5.77, 14.99], [2.04, 7.22, 14.99], [2.04, 10.1, 14.99], [2.04, 8.66, 17.03], [0.0, 10.1, 17.03], [0.0, 7.22, 17.03], [8.16, 5.77, 19.04], [2.04, 7.21, 19.07], [2.04, 10.11, 19.07], [2.04, 8.66, 21.15], [-0.01, 10.1, 21.06], [8.15, 7.21, 21.07], [0.0, 5.77, 22.98], [2.01, 7.13, 23.08], [2.01, 10.18, 23.08], [8.17, 11.55, 6.98], [2.04, 12.9, 6.85], [2.04, 15.97, 6.84], [2.04, 14.43, 8.8], [0.0, 15.87, 8.89], [0.0, 12.99, 8.89], [8.16, 11.55, 10.93], [2.04, 12.99, 10.89], [2.04, 15.87, 10.89], [2.04, 14.43, 12.95], [0.0, 15.88, 12.95], [0.0, 12.99, 12.95], [0.0, 11.55, 14.99], [2.04, 12.99, 14.99], [2.04, 15.88, 14.99], [2.04, 14.43, 17.03], [0.0, 15.88, 17.03], [0.0, 12.99, 17.03], [8.16, 11.55, 19.04], [2.04, 13.0, 19.08], [2.04, 15.88, 19.08], [2.04, 14.44, 21.17], [8.14, 15.88, 21.08], [8.15, 13.0, 21.07], [-0.01, 11.54, 22.96], [2.02, 12.91, 23.09], [2.01, 15.97, 23.1], [4.08, 17.32, 6.98], [6.13, 1.35, 6.85], [6.13, 4.42, 6.84], [6.12, 2.89, 8.8], [4.08, 4.33, 8.89], [4.08, 1.45, 8.89], [4.08, 0.0, 10.93], [6.12, 1.45, 10.89], [6.12, 4.33, 10.89], [6.12, 2.89, 12.95], [4.08, 4.33, 12.95], [4.08, 1.44, 12.95], [4.08, 0.0, 14.99], [6.12, 1.44, 14.99], [6.12, 4.33, 14.99], [6.12, 2.89, 17.03], [4.08, 4.33, 17.03], [4.08, 1.44, 17.03], [4.08, 17.32, 19.06], [6.12, 1.45, 19.08], [6.12, 4.32, 19.08], [6.12, 2.88, 21.19], [4.09, 4.31, 21.08], [4.08, 1.45, 21.1], [4.05, 0.02, 23.05], [6.14, 1.37, 23.16], [6.13, 4.39, 23.22], [4.08, 5.77, 6.98], [6.13, 7.13, 6.85], [6.13, 10.19, 6.84], [6.12, 8.66, 8.8], [4.08, 10.1, 8.89], [4.08, 7.22, 8.89], [4.08, 5.77, 10.93], [6.12, 7.22, 10.89], [6.12, 10.1, 10.89], [6.12, 8.66, 12.95], [4.08, 10.1, 12.95], [4.08, 7.22, 12.95], [4.08, 5.77, 14.99], [6.12, 7.22, 14.99], [6.12, 10.1, 14.99], [6.12, 8.66, 17.03], [4.08, 10.1, 17.03], [4.08, 7.22, 17.03], [4.08, 5.77, 19.05], [6.12, 7.22, 19.07], [6.12, 10.1, 19.07], [6.12, 8.66, 21.17], [4.08, 10.09, 21.06], [4.09, 7.21, 21.07], [4.06, 5.76, 22.99], [6.14, 7.14, 23.14], [6.14, 10.18, 23.12], [4.08, 11.55, 6.98], [6.13, 12.9, 6.85], [6.13, 15.97, 6.84], [6.12, 14.43, 8.8], [4.08, 15.87, 8.89], [4.08, 12.99, 8.89], [4.08, 11.55, 10.93], [6.12, 12.99, 10.89], [6.12, 15.87, 10.89], [6.12, 14.43, 12.95], [4.08, 15.88, 12.95], [4.08, 12.99, 12.95], [4.08, 11.55, 14.99], [6.12, 12.99, 14.99], [6.12, 15.88, 14.99], [6.12, 14.43, 17.03], [4.08, 15.88, 17.03], [4.08, 12.99, 17.03], [4.08, 11.55, 19.04], [6.12, 13.0, 19.08], [6.12, 15.87, 19.08], [6.11, 14.44, 21.2], [4.09, 15.89, 21.11], [4.09, 13.01, 21.07], [4.06, 11.54, 22.97], [6.13, 12.92, 23.18], [6.13, 15.96, 23.21], [0.16, 6.76, 49.16], [2.21, 4.63, 47.16], [6.67, 8.54, 47.74], [4.89, 6.81, 46.16], [0.54, 6.81, 45.05], [6.29, 4.6, 43.51], [2.21, 5.09, 43.54], [3.82, 6.78, 41.95], [7.94, 6.75, 41.13], [2.2, 4.62, 39.56], [6.28, 8.47, 39.58], [4.66, 6.78, 38.0], [0.55, 6.81, 37.18], [6.29, 4.6, 35.6], [2.21, 5.09, 35.63], [3.82, 6.78, 34.04], [7.94, 6.75, 33.22], [2.2, 4.62, 31.65], [6.28, 8.47, 31.67], [4.65, 6.75, 30.16], [0.81, 6.71, 29.03], [6.27, 4.58, 27.98], [2.56, 4.98, 27.46], [4.21, 6.87, 26.18], [0.16, 11.09, 49.16], [2.21, 8.96, 47.16], [6.67, 12.87, 47.74], [4.89, 11.14, 46.16], [0.54, 11.14, 45.05], [6.29, 8.93, 43.51], [2.21, 9.42, 43.54], [3.82, 11.11, 41.95], [7.94, 11.08, 41.13], [2.2, 8.95, 39.56], [6.28, 12.81, 39.58], [4.66, 11.11, 38.0], [0.55, 11.14, 37.18], [6.29, 8.93, 35.6], [2.21, 9.42, 35.63], [3.82, 11.11, 34.04], [7.94, 11.08, 33.22], [2.2, 8.95, 31.65], [6.28, 12.81, 31.67], [4.65, 11.09, 30.17], [0.78, 11.08, 29.08], [6.34, 8.92, 28.05], [2.52, 9.31, 27.57], [4.24, 11.12, 26.28], [0.16, 15.42, 49.16], [2.21, 13.29, 47.16], [6.67, 17.2, 47.74], [4.89, 15.47, 46.16], [0.54, 15.47, 45.05], [6.29, 13.26, 43.51], [2.21, 13.75, 43.54], [3.82, 15.44, 41.95], [7.94, 15.41, 41.13], [2.2, 13.28, 39.56], [6.28, 17.14, 39.58], [4.66, 15.44, 38.0], [0.55, 15.47, 37.18], [6.29, 13.26, 35.6], [2.21, 13.75, 35.63], [3.82, 15.44, 34.04], [7.94, 15.41, 33.22], [2.2, 13.28, 31.65], [6.28, 17.14, 31.67], [4.64, 15.43, 30.15], [0.8, 15.45, 29.02], [6.32, 13.28, 28.04], [2.57, 13.71, 27.51], [4.28, 15.37, 26.04], [0.16, 2.42, 49.16], [2.21, 0.3, 47.16], [6.67, 4.21, 47.74], [4.89, 2.48, 46.16], [0.54, 2.48, 45.05], [6.29, 0.27, 43.51], [2.21, 0.76, 43.54], [3.82, 2.45, 41.95], [7.94, 2.42, 41.13], [2.2, 0.29, 39.56], [6.28, 4.14, 39.58], [4.66, 2.45, 38.0], [0.55, 2.48, 37.18], [6.29, 0.27, 35.6], [2.21, 0.76, 35.63], [3.82, 2.45, 34.04], [7.94, 2.42, 33.22], [2.2, 0.29, 31.65], [6.28, 4.14, 31.67], [4.64, 2.44, 30.15], [0.82, 2.41, 28.97], [6.24, 0.28, 27.98], [2.58, 0.71, 27.4], [4.21, 2.49, 25.96]], "largest_force_eV_per_A": 0.066}, "run_times": ["structure search with the learned potential PET-MAD and D3 (258 atoms): 399 s on 16 vCPUs (AMD EPYC).", "r²SCAN+rVV10 potentials and edges of a bulk crystal in our DFT code, 2 runs (3 to 8 atoms): 6 to 8 s each on 16 vCPUs (AMD EPYC, Intel Xeon).", "HSE06 band edges of a bulk crystal in our DFT code, 2 runs (3 to 8 atoms): 9 to 32 s each on 16 vCPUs (Intel Xeon).", "r²SCAN+rVV10 relaxation of a slab in our DFT code, 3 runs (96 to 258 atoms): 79 to 1,206 s each on 16 vCPUs (AMD EPYC, Intel Xeon).", "r²SCAN+rVV10 single point of a slab in our DFT code (258 atoms): 469 s on 60 vCPUs (Intel Xeon).", "r²SCAN+rVV10 single point of a slab in our DFT code, 2 runs (96 to 162 atoms): 141 to 537 s each on 16 vCPUs (AMD EPYC, Intel Xeon)."]}